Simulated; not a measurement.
{"material": "Pm-3m LaMg(111) on P6₃/mmc WS₂(0001)", "family": "metals on semiconductors and insulators", "design": {"substrate": "WS2", "film": "LaMg", "fit": 1}, "method": "One abrupt interface between two stoichiometric slabs in vacuum, at 0 K, with the film strained to the substrate. Indices are on the axes of each space group's standard setting. Each crystal was relaxed beforehand in r²SCAN+rVV10 in VASP. The learned potential PET-MAD ranked its faces and endings, and with D3 chose the arrangement, and but for magnetic metals and some other magnets set the film's thinning and inner displacements and each slab's far face, which DFT holds as they are. r²SCAN+rVV10 in our DFT code (PAW, 480 eV, dipole correction) relaxed up to 6 Å on each side of the interface, and the same atoms of each slab alone, for up to three pairs of endings. The values are those of the pair with the highest work of separation less the cost of its two cuts, which is the potential's less what the bare slabs gain in DFT. Band edges are those of the unstrained bulk crystals in HSE06, plus any spin–orbit shift from r²SCAN in VASP, lined up by the atoms' potentials in each slab's middle, and followed to the interface along any field there.", "check_against_measurements": {"summary": "The barriers were compared with published measurements on 249 pairs, whatever face was measured and with a pair's two barriers related by its measured gap, and were 0.45 eV off for electrons and 0.53 for holes (root mean square), with the largest misses on wide gaps. Their differences between two substrates under one metal beat predicting none, though for electrons only narrowly without the gaps of over 5 eV, but those between two metals on one substrate didn't: they were 0.44 eV off against 0.38, though 70% of those measured at 0.2 eV or more had the right sign. The works were compared with those of 62 pairs, mostly from liquid drops on ceramics or glass and then raised by 28% (the median by which the solid metals' calculated surface energies exceed their liquids' measured surface tensions), and were 0.76 J/m² too high on average, most of all on nitrides, SiC and diamond, and their differences were worse than predicting none (1.04 against 0.54 J/m²). The dipole is unchecked. Where two metals' barriers were calculated to differ by 0.65 eV or more, the measured difference was typically a third of that, so a ranking of metals is the calculation's, and may not hold in real contacts. The 25 electron barriers that were calculated at 0.6 eV or less, with 1.5 eV or more for holes, were 0.5 eV too low on average. About a fifth of the library was added after this comparison: most of its magnets, ordered alloys and semimetals, every crystal of over 24 atoms, and those with Pr, Nd or a noble gas. Eleven electron barriers with those metals, seven of them Cr's, were then 0.77 eV off, or 0.43 without Cr on BN, which was 2.2 eV too low. Three more were stopped unfinished.", "properties": {"electron barrier": {"bar": "missed, with an error in a change of substrate of 0.63 eV, against a bar of 0.40 and 1.31 for predicting no change", "least_change_taken_as_resolved": "0.65 eV"}, "hole barrier": {"bar": "missed, with an error in a change of substrate of 0.80 eV, against a bar of 0.40 and 1.71 for predicting no change", "least_change_taken_as_resolved": "0.8 eV"}}, "failed": {"a barrier's change between two metals on one substrate": "an error of 0.44 eV, against a bar of 0.40 and 0.38 for predicting no change", "work of separation": "an error in a change of 1.04 J/m², against a bar of 0.45 and 0.54 for predicting no change"}}, "known_limit": "Against measurements of liquid metals on crystals with a gap, this method's works of separation did worse than predicting no change. They are those of ideal, clean faces, and can be many times the measured ones, above all on diamond, SiC and nitrides.", "warnings": ["Nothing tests how far the two crystals would react in time, or whether this interface could be grown. Other faces, endings or oxygen contents can give very different values."], "substrate": {"formula": "WS2", "space_group": "P6_3/mmc", "lattice_lengths_A": [3.167, 3.167, 12.419], "face": "(0001)", "cells_in_the_ending": 1, "outer_planes_before_relaxing": "S, W at 1.6 Å", "on_the_relaxed_bare_face": "each element's outermost atom lies at a depth of 0.0 Å for S and 1.6 Å for W", "hse06_gap_eV": 1.5, "r2scan_rvv10_gap_without_spin_orbit_coupling_eV": 1.11, "spin_orbit_coupling_included": true, "bare_ionisation_energy_eV": 5.46, "bare_electron_affinity_eV": 3.95}, "film": {"formula": "LaMg", "space_group": "Pm-3m", "lattice_lengths_A": [3.963, 3.963, 3.963], "face": "(111)", "cells_in_the_ending": 1, "outer_planes_before_relaxing": "Mg, La at 1.1 Å, Mg at 2.3 Å", "on_the_relaxed_bare_face": "each element's outermost atom lies at a depth of 0.0 Å for Mg and 1.0 Å for La", "note": "The lattice lengths are the unstrained crystal's, and the bare levels the strained film's.", "bare_work_function_eV": 3.51}, "fit": "1 cell of LaMg(111) on 3 of WS₂(0001), with [1-10] along [1-100], in 26.1 Å² and 48 atoms; the film is strained by −2.1% and −2.1% in the plane and +1.1% along its normal", "values": {"electron_barrier_eV": 0.42, "hole_barrier_eV": 1.08, "work_of_separation_J_per_m2": 1.06, "shortest_distance_across_A": 2.65, "interface_dipole_eV": -0.86}, "standard_errors": {"work_of_separation_J_per_m2": 0.01, "electron_barrier_eV": 0.02, "hole_barrier_eV": 0.02, "interface_dipole_eV": 0.57, "shortest_distance_across_A": 0.15}, "definitions": {"electron_barrier_eV": "The substrate's conduction edge less the Fermi level.", "hole_barrier_eV": "The Fermi level less the substrate's valence edge.", "work_of_separation_J_per_m2": "The energy to part the interface into two relaxed slabs, with the film still strained.", "shortest_distance_across_A": "The shortest distance between an atom of the substrate and one of the film.", "interface_dipole_eV": "How far joining raises the film's levels against the substrate's, from where a common vacuum level puts them.", "standard_errors": "Rough allowances for tied endings, a field in a slab, charge in r²SCAN's bands or a semimetal's gap on the k-mesh. They aren't statistical, and leave out the method's own error."}, "search": ["the learned potential PET-MAD, with D3's dispersion, relaxed 32 placings of 2 pairs of endings, and has a work of separation of 1.47 J/m² for this one", "WS₂ ends, before relaxing and in one cell of its face, in S, W at 1.6 Å", "LaMg ends, before relaxing and in one cell of its face, in Mg, La at 1.1 Å, Mg at 2.3 Å"], "other_endings": ["in the same DFT with LaMg ending in La, Mg at 1.1 Å, La at 2.3 Å, which ranks 0.03 J/m² behind: electron barrier 0.46 eV, hole barrier 1.04 eV, dipole −2.01 eV and work of separation 1.03 J/m², with a bare work function of 2.41 eV for LaMg and La–S nearest across (its joined cell's furthest atom, of La, moved 0.14 Å)", "another pair of endings ties with the first, in this ranking or in the potential's alone, so its values could have come first"], "bonding": "shortest distance across 2.65 Å (Mg–S, the film's atom first); contacts within 1.17 times their covalent radii and 0.7 Å of both atoms' shortest: Mg–S 11.5 per nm² at 2.65–2.67 Å, La–S 11.5 per nm² at 3.07 Å", "structure": {"cell_A": [[0.0, 5.486, 0.0], [-4.751, -2.743, 0.0], [0.0, 0.0, 50.4]], "symbols": "S W S S W S S W S S W S S W S S W S S W S S W S S W S S W S S W S S W S La Mg La Mg La Mg La Mg La Mg La Mg", "substrate_atoms": 36, "positions_from_the_learned_potential_A": [[-1.58, 0.91, 7.3], [-3.17, 1.83, 8.86], [-1.58, 0.91, 10.42], [-3.17, 1.83, 13.48], [-1.58, 0.91, 15.04], [-3.17, 1.83, 16.6], [-1.58, 0.91, 19.69], [-3.17, 1.83, 21.25], [-1.58, 0.91, 22.81], [-3.17, 1.83, 25.85], [-1.58, 0.92, 27.42], [-3.16, 1.82, 29.0], [-3.17, 3.66, 7.3], [-0.0, 1.83, 8.86], [-3.17, 3.66, 10.42], [-4.75, -0.91, 13.48], [-3.17, -1.83, 15.04], [-4.75, -0.91, 16.6], [-3.17, -1.83, 19.69], [-4.75, -0.91, 21.25], [-3.17, -1.83, 22.81], [-4.75, -0.91, 25.85], [-3.17, -1.83, 27.41], [-0.02, 1.83, 29.0], [-4.75, 0.91, 7.3], [-1.58, 4.57, 8.86], [-4.75, 0.91, 10.42], [-1.58, 4.57, 13.48], [-0.0, 3.66, 15.04], [-1.58, 4.57, 16.6], [-0.0, 3.66, 19.69], [-1.58, 4.57, 21.25], [-0.0, 3.66, 22.81], [-1.58, -0.91, 25.85], [-0.0, 3.66, 27.42], [-1.58, -0.9, 29.0], [-1.59, 0.94, 43.1], [-0.01, 3.68, 41.91], [-3.18, -1.8, 40.94], [-1.59, 0.94, 39.8], [-0.01, 3.69, 38.53], [-3.17, -1.8, 37.45], [-1.59, 0.94, 36.3], [-0.0, 3.68, 35.01], [-3.17, -1.81, 34.06], [-1.58, 0.93, 32.82], [-0.0, 3.67, 31.45], [-3.17, -1.82, 30.82]], "relaxed_positions_A": [[-1.58, 0.91, 7.3], [-3.17, 1.83, 8.86], [-1.58, 0.91, 10.42], [-3.17, 1.83, 13.48], [-1.58, 0.91, 15.04], [-3.17, 1.83, 16.6], [-1.58, 0.91, 19.69], [-3.17, 1.83, 21.25], [-1.58, 0.91, 22.81], [-3.16, 1.84, 25.87], [-1.58, 0.92, 27.44], [-3.16, 1.82, 29.05], [-3.17, 3.66, 7.3], [-0.0, 1.83, 8.86], [-3.17, 3.66, 10.42], [-4.75, -0.91, 13.48], [-3.17, -1.83, 15.04], [-4.75, -0.91, 16.6], [-3.17, -1.83, 19.69], [-4.75, -0.91, 21.25], [-3.17, -1.83, 22.81], [-4.75, -0.91, 25.87], [-3.17, -1.82, 27.43], [-0.01, 1.84, 29.05], [-4.75, 0.91, 7.3], [-1.58, 4.57, 8.86], [-4.75, 0.91, 10.42], [-1.58, 4.57, 13.48], [0.0, 3.66, 15.04], [-1.58, 4.57, 16.6], [0.0, 3.66, 19.69], [-1.58, 4.57, 21.25], [0.0, 3.66, 22.81], [-1.59, -0.91, 25.87], [0.0, 3.66, 27.43], [-1.58, -0.9, 29.05], [-1.6, 0.92, 43.15], [-0.02, 3.67, 41.95], [-3.18, -1.82, 40.99], [-1.6, 0.93, 39.85], [-0.01, 3.67, 38.58], [-3.18, -1.82, 37.5], [-1.6, 0.93, 36.34], [-0.0, 3.68, 35.08], [-3.17, -1.81, 34.14], [-1.59, 0.92, 32.81], [0.0, 3.68, 31.52], [-3.16, -1.81, 30.97]], "largest_force_eV_per_A": 0.021}, "run_times": ["structure search with the learned potential PET-MAD and D3 (48 atoms): 82 s on 16 vCPUs (AMD EPYC).", "r²SCAN+rVV10 potentials and edges of a bulk crystal in our DFT code (6 atoms): 7 s on 16 vCPUs (AMD EPYC).", "HSE06 band edges of a bulk crystal in our DFT code (6 atoms): 10 s on 16 vCPUs (AMD EPYC).", "r²SCAN+rVV10 relaxation of a slab in our DFT code, 5 runs (12 to 48 atoms): 36 to 177 s each on 16 vCPUs (AMD EPYC, Intel Xeon).", "r²SCAN+rVV10 single point of a slab in our DFT code, 5 runs (12 to 48 atoms): 20 to 142 s each on 16 vCPUs (AMD EPYC, Intel Xeon)."]}